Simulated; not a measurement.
{"property": "wetting of a surface by a metal: the energies of its first pseudomorphic layers", "metal": "Re", "substrate": "Au(100)", "series": ["Whole layers on Au(100), by the metal", "Whole layers of Re, by the substrate"], "slab": "The slab was cut from the bulk crystal, and its lowest 2 atoms are held. Its cell has 9 atoms.", "method": "Plane-wave PAW DFT, with a dipole correction, a 17×17 k-mesh and 0.15 eV of Gaussian smearing, from which the energies are extrapolated to none. r²SCAN+rVV10 (cutoff 450 eV) chose the structures. PBEsol (420 eV), rev-vdW-DF2 (420 eV) and RPBE (420 eV) relaxed those again wherever they give a value, with no wider search. Each of these has its own lattice constant. In the DFT code each final energy had a search for lower electronic states with collinear spins, which doesn't try every magnetic order. There is no spin–orbit, zero-point or thermal term, and no vibrations were calculated. The free atom is in each method's lowest state, which needn't be the real atom's.", "search": "Each layer has one atom in the face's smallest cell. It was relaxed from each deep hollow of the best stack so far. Each method then relaxed the best again from a shifted start with no symmetry, while the other places may be saddles. The buried layer began as the first, with its atom and the substrate's top one swapped. The face's smallest cell allows nothing with a longer period, such as a slightly denser or looser layer, a dislocation, a ripple, or an alloy or antiferromagnetic order within a layer, any of which could lie lower. The clean face is unreconstructed too, which favours wetting where the real one reconstructs.", "definitions": "A layer's energy is the best stack's with it less the best without it, for each atom, over the unstrained bulk metal. If the first is negative, a whole layer is lower than large islands on this bare surface, so the metal wets it in equilibrium. If it's positive, this pseudomorphic layer alone doesn't wet.", "known_errors": "This method missed our own mark against measurements. In r²SCAN+rVV10 the first layer's sign gave the observed growth in 29 of 35 pairs, and wrongly said 'wets' in 1 and 'does not wet' in 5, while guessing that metals alone are wetted gets 29. Most of the latter misses are cobalt's. Real growth needn't be in equilibrium, and no nitride or carbide was among those pairs. On twelve of their own faces, metals' layers, which should be zero, were within 0.04 eV of it (about 1% of their cohesive energies). The smallest cell can hold a layer that isn't stable. Growing a stack layer by layer can miss a lower one. ", "layers'_energies_over_the_bulk_metal_eV": {"layer 1": {"r²SCAN+rVV10": 2.72, "PBEsol": 2.66, "rev-vdW-DF2": 2.69, "RPBE": 2.82}, "layer 2": {"r²SCAN+rVV10": -0.83, "PBEsol": -0.83, "rev-vdW-DF2": -0.91, "RPBE": -1.03}, "layer 3": {"r²SCAN+rVV10": 0.77, "PBEsol": 0.66, "rev-vdW-DF2": 0.77, "RPBE": 0.9}}, "agreement_on_the_sign": {"layer 1": "all 4 methods agree", "layer 2": "all 4 methods agree", "layer 3": "all 4 methods agree"}, "first_layer's_change_of_the_surface_energy_J_per_m2": {"r²SCAN+rVV10": 5.19, "PBEsol": 5.11, "rev-vdW-DF2": 5.04, "RPBE": 5.13}, "first_layer's_binding_against_free_atoms_eV": {"r²SCAN+rVV10": 5.24, "PBEsol": 6.13, "rev-vdW-DF2": 5.39, "RPBE": 4.22}, "first_layer_buried_under_the_substrate's_top_layer_over_lying_on_it_eV": {"r²SCAN+rVV10": -1.1, "PBEsol": -1.24, "rev-vdW-DF2": -1.18, "RPBE": -1.23}, "free_atom's_unpaired_electrons": {"r²SCAN+rVV10": 5.0, "PBEsol": 5.0, "rev-vdW-DF2": 5.0, "RPBE": 5.0}, "bulk_metal_cohesive_energy_eV": {"r²SCAN+rVV10": 7.96, "PBEsol": 8.79, "rev-vdW-DF2": 8.08, "RPBE": 7.04}, "in_r²SCAN+rVV10": {"surface_cell_ang": [[2.9, 0.0], [0.0, 2.9]], "bulk_metal": "hcp, with a = 2.752 Å and c = 4.453 Å", "principal_strains_of_the_layers_percent": {"against fcc (100) at the same volume per atom": [5.7, 5.7]}, "clean_slab": {"work_function_eV": 5.17}, "with 1 layer": {"neighbours_beneath_from_the_first_layer_up": ["4 Au at 2.76 Å, and straight above Au at a depth of 3.94 Å"], "bader_charges_from_the_first_layer_up_e": [0.29], "Hirshfeld_moments_from_the_first_layer_up_muB": [0.9], "top_layer's_d_band_centre_within_-10_to_8_eV_of_the_Fermi_level_eV": -0.84, "work_function_eV": 5.34, "atoms_ang": ["Au 0.000 0.000 2.000", "Au 1.450 1.450 4.050", "Au 0.000 0.000 6.101", "Au 1.450 1.450 8.157", "Au 0.000 0.000 10.213", "Au 1.450 1.450 12.270", "Au 0.000 0.000 14.322", "Au 1.450 1.450 16.391", "Au 0.000 0.000 18.476", "Re 1.450 1.450 20.327"]}, "with 2 layers": {"neighbours_beneath_from_the_first_layer_up": ["4 Au at 2.96 Å, and straight above Au at a depth of 4.19 Å", "4 Re at 2.50 Å, and straight above Au at a depth of 3.57 Å"], "bader_charges_from_the_first_layer_up_e": [0.26, -0.04], "Hirshfeld_moments_from_the_first_layer_up_muB": [0.0, 0.0], "top_layer's_d_band_centre_within_-10_to_8_eV_of_the_Fermi_level_eV": -0.63, "work_function_eV": 4.44, "atoms_ang": ["Au 0.000 0.000 2.000", "Au 1.450 1.450 4.050", "Au 0.000 0.000 6.100", "Au 1.450 1.450 8.155", "Au 0.000 0.000 10.209", "Au 1.450 1.450 12.264", "Au 0.000 0.000 14.314", "Au 1.450 1.450 16.371", "Au 0.000 0.000 18.424", "Re 1.450 1.450 20.566", "Re 2.900 2.900 21.991"]}, "with 3 layers": {"neighbours_beneath_from_the_first_layer_up": ["4 Au at 2.85 Å, and straight above Au at a depth of 4.04 Å", "4 Re at 2.73 Å, and straight above Au at a depth of 3.78 Å", "4 Re at 2.64 Å, and straight above Re at a depth of 3.47 Å"], "bader_charges_from_the_first_layer_up_e": [0.27, 0.06, -0.06], "Hirshfeld_moments_from_the_first_layer_up_muB": [0.0, 0.0, 0.0], "top_layer's_d_band_centre_within_-10_to_8_eV_of_the_Fermi_level_eV": -0.76, "work_function_eV": 4.9, "atoms_ang": ["Au 0.000 0.000 2.000", "Au 1.450 1.450 4.050", "Au 0.001 0.001 6.101", "Au 1.452 1.452 8.155", "Au 0.003 0.003 10.210", "Au 1.453 1.453 12.263", "Au 0.002 0.002 14.317", "Au 1.451 1.451 16.372", "Au 0.000 0.000 18.438", "Re 1.448 1.448 20.413", "Re 2.898 2.898 22.216", "Re 4.347 4.347 23.881"]}, "with the buried layer": {"top_atoms_ang": ["Au 0.000 0.000 14.315", "Au 1.450 1.450 16.382", "Re 0.000 0.000 18.283", "Au 1.450 1.450 20.094"]}}, "run_times": ["r²SCAN+rVV10 relaxation of a bulk metal in the DFT code, 2 runs (1 to 2 atoms): 8 to 15 s each on 8 vCPUs (AMD EPYC).", "r²SCAN+rVV10 relaxation of a clean slab (9 atoms): 78 s on 16 vCPUs (AMD EPYC).", "r²SCAN+rVV10 relaxation of whole layers, with the search for lower states, in the DFT code, 5 runs (10 to 12 atoms): 113 to 616 s each on 8 vCPUs (AMD EPYC).", "r²SCAN+rVV10 relaxation of whole layers from a shifted start, with no symmetry, in the DFT code, 8 runs (10 to 12 atoms): 103 to 433 s each on 8 vCPUs (AMD EPYC).", "PBEsol relaxation of a bulk metal in the DFT code, 2 runs (1 to 2 atoms): 7 to 9 s each on 8 vCPUs (AMD EPYC).", "PBEsol relaxation of a clean slab (9 atoms): 11 s on 16 vCPUs (AMD EPYC).", "PBEsol relaxation of whole layers, with the search for lower states, in the DFT code, 4 runs (10 to 12 atoms): 78 to 203 s each on 8 vCPUs (AMD EPYC).", "PBEsol relaxation of whole layers from a shifted start, with no symmetry, in the DFT code, 4 runs (10 to 12 atoms): 65 to 199 s each on 8 vCPUs (AMD EPYC).", "rev-vdW-DF2 relaxation of a bulk metal in the DFT code, 2 runs (1 to 2 atoms): 7 to 11 s each on 8 vCPUs (AMD EPYC).", "rev-vdW-DF2 relaxation of a clean slab (9 atoms): 9 s on 16 vCPUs (AMD EPYC).", "rev-vdW-DF2 relaxation of whole layers, with the search for lower states, in the DFT code, 4 runs (10 to 12 atoms): 87 to 183 s each on 8 vCPUs (AMD EPYC).", "rev-vdW-DF2 relaxation of whole layers from a shifted start, with no symmetry, in the DFT code, 4 runs (10 to 12 atoms): 62 to 170 s each on 8 vCPUs (AMD EPYC).", "RPBE relaxation of a bulk metal in the DFT code, 2 runs (1 to 2 atoms): 7 to 8 s each on 8 vCPUs (AMD EPYC).", "RPBE relaxation of a clean slab (9 atoms): 8 s on 16 vCPUs (AMD EPYC).", "RPBE relaxation of whole layers, with the search for lower states, in the DFT code, 5 runs (10 to 12 atoms): 90 to 257 s each on 8 vCPUs (AMD EPYC).", "RPBE relaxation of whole layers from a shifted start, with no symmetry, in the DFT code, 4 runs (10 to 12 atoms): 71 to 212 s each on 8 vCPUs (AMD EPYC).", "r²SCAN+rVV10 single point of a clean slab, with the search for lower states, in the DFT code (9 atoms): 63 s on 16 vCPUs (AMD EPYC).", "r²SCAN+rVV10 states of a free atom in the DFT code (1 atoms): 34 s on 8 vCPUs (AMD EPYC).", "PBEsol single point of a clean slab, with the search for lower states, in the DFT code (9 atoms): 38 s on 16 vCPUs (AMD EPYC).", "PBEsol states of a free atom in the DFT code (1 atoms): 11 s on 8 vCPUs (AMD EPYC).", "rev-vdW-DF2 single point of a clean slab, with the search for lower states, in the DFT code (9 atoms): 39 s on 16 vCPUs (AMD EPYC).", "rev-vdW-DF2 states of a free atom in the DFT code (1 atoms): 17 s on 8 vCPUs (AMD EPYC).", "RPBE single point of a clean slab, with the search for lower states, in the DFT code (9 atoms): 40 s on 16 vCPUs (AMD EPYC).", "RPBE states of a free atom in the DFT code (1 atoms): 10 s on 8 vCPUs (AMD EPYC)."]}